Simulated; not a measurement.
{"series": "Ir clusters on monolayer WS₂", "what_changes": "the number of atoms", "about": "These values are gathered from the members' own records, and the series may have further members that aren't given here. A pair of members is compared in the methods that have both. The methods disagree on it if two put it in opposite orders, each by more than any stated margin, and it's otherwise too close to tell if one is within that margin. Signs are counted likewise. A percentage is null where the mean size is within the margin. Agreement between methods doesn't show that they're right.", "quantities": [{"quantity": "heaped less flat, for the whole cluster (positive if flat is lower), in eV", "methods_and_checks": ["Slab DFT in our DFT code, on the lowest flat and heaped clusters that a search with learned potentials and DFT found. Each semilocal method relaxed those, and any hybrid's or VASP's values are single points. A positive binding is a gain. One that breaks or much stretches a bond of the slab counts as reacted, and is used only where no other was found, or where most clusters react. A cluster is heaped if an atom sits on top of others, or stands over 1.2 Å above one and clearly further from the slab, so an upright one counts. Any other is called flat, and can be tilted, puckered or even three-dimensional. Either may be a saddle. This method missed our own marks against measurements. In r²SCAN+rVV10, dimers' binding on metals had a median error of 47% (0.09 eV; always guessing the measured median gives 34%), too strong in 6 of 14, with the right sign in 10 of 11 changes over 0.1 eV. Lone atoms' binding, nearly all on metals, had a median error of 26% (0.53 eV; always guessing the measured median gives 15%), too strong in 21 of 26, with the right sign in 48 of 62 changes over 0.1 eV. Whether the flat cluster of six is the lower gave the observed wetting in 50 of 59 pairs, and wrongly said 'wets' in 9 and 'does not wet' in 0, while guessing that metals alone are wetted gets 50. No nitride, silica or passivated face was among these. The search can miss a form's lowest cluster, and the slab, its mesh or a sheet's cell can be too small. A search of twice the effort from another seed, on 25 random pairs whose surface mostly stays intact, ended over 0.1 eV lower for 8 of 129 structures and as much higher for 1 (by at most 1.2 eV, or 11% of that one's binding against free atoms). It found 6 forms that the first hadn't, and missed 3. With a denser mesh (and a metal one layer thicker) or a wider sheet, the binding per atom of 12 clusters of four against free atoms moved by at most 0.09 eV (2%). Heaped less flat moved by at most 0.11 eV (10% of its mean size), but for one case whose new search missed the lowest heap, by 2.0 eV."], "members": [{"member": "2 atoms", "note": "Its flat form's atoms differ in height by 0.9 Å, so that form isn't a level layer. A reacted structure lies 2.2 eV lower in r²SCAN+rVV10. Its own record lists doubts.", "r²SCAN+rVV10": -0.1, "PBEsol": 0.24, "rev-vdW-DF2": 0.04, "HSE06+D3(BJ)": 0.09}, {"member": "3 atoms", "note": "Its own record lists doubts.", "r²SCAN+rVV10": -0.5, "PBEsol": -0.95, "rev-vdW-DF2": -0.57}, {"member": "4 atoms", "note": "Its own record lists doubts.", "r²SCAN+rVV10": -0.53, "PBEsol": -1.13, "rev-vdW-DF2": -0.86, "HSE06+D3(BJ)": -0.67}, {"member": "5 atoms", "note": "Its own record lists doubts.", "r²SCAN+rVV10": -1.34, "PBEsol": -1.36, "rev-vdW-DF2": -1.35}, {"member": "6 atoms", "note": "Its own record lists doubts.", "r²SCAN+rVV10": -1.29, "PBEsol": -0.85, "rev-vdW-DF2": -1.01, "HSE06+D3(BJ)": -1.07}], "agreement": {"margin": 0.05, "all methods": {"on_each_member's_sign": {"agree": 4, "disagree": 1}, "on_each_pair's_order": {"agree": 6, "disagree": 2, "too_close_to_tell": 2}}, "PBEsol against r²SCAN+rVV10": {"on_each_member's_sign": {"agree": 4, "disagree": 1}, "on_each_pair's_order": {"agree": 6, "disagree": 2, "too_close_to_tell": 2}, "mean_difference": -0.058, "mean_absolute_difference_as_percent_of_the_mean_size": 49.2, "mean_absolute_difference_in_changes_between_members_as_percent_of_their_mean_size": 87.8}, "rev-vdW-DF2 against r²SCAN+rVV10": {"on_each_member's_sign": {"agree": 4, "disagree": 0, "too_close_to_tell": 1}, "on_each_pair's_order": {"agree": 8, "disagree": 0, "too_close_to_tell": 2}, "mean_difference": 0.002, "mean_absolute_difference_as_percent_of_the_mean_size": 22.1, "mean_absolute_difference_in_changes_between_members_as_percent_of_their_mean_size": 43.7}, "HSE06+D3(BJ) against r²SCAN+rVV10": {"on_each_member's_sign": {"agree": 2, "disagree": 1}, "on_each_pair's_order": {"agree": 3, "disagree": 0}, "mean_difference": 0.09, "mean_absolute_difference_as_percent_of_the_mean_size": 28.6, "mean_absolute_difference_in_changes_between_members_as_percent_of_their_mean_size": 30.3}}}, {"quantity": "binding of the last atom, against a lone adatom, in eV", "methods_and_checks": ["Slab DFT in our DFT code, on the lowest flat and heaped clusters that a search with learned potentials and DFT found. Each semilocal method relaxed those, and any hybrid's or VASP's values are single points. A positive binding is a gain. One that breaks or much stretches a bond of the slab counts as reacted, and is used only where no other was found, or where most clusters react. A cluster is heaped if an atom sits on top of others, or stands over 1.2 Å above one and clearly further from the slab, so an upright one counts. Any other is called flat, and can be tilted, puckered or even three-dimensional. Either may be a saddle. This method missed our own marks against measurements. In r²SCAN+rVV10, dimers' binding on metals had a median error of 47% (0.09 eV; always guessing the measured median gives 34%), too strong in 6 of 14, with the right sign in 10 of 11 changes over 0.1 eV. Lone atoms' binding, nearly all on metals, had a median error of 26% (0.53 eV; always guessing the measured median gives 15%), too strong in 21 of 26, with the right sign in 48 of 62 changes over 0.1 eV. Whether the flat cluster of six is the lower gave the observed wetting in 50 of 59 pairs, and wrongly said 'wets' in 9 and 'does not wet' in 0, while guessing that metals alone are wetted gets 50. No nitride, silica or passivated face was among these. The search can miss a form's lowest cluster, and the slab, its mesh or a sheet's cell can be too small. A search of twice the effort from another seed, on 25 random pairs whose surface mostly stays intact, ended over 0.1 eV lower for 8 of 129 structures and as much higher for 1 (by at most 1.2 eV, or 11% of that one's binding against free atoms). It found 6 forms that the first hadn't, and missed 3. With a denser mesh (and a metal one layer thicker) or a wider sheet, the binding per atom of 12 clusters of four against free atoms moved by at most 0.09 eV (2%). Heaped less flat moved by at most 0.11 eV (10% of its mean size), but for one case whose new search missed the lowest heap, by 2.0 eV."], "members": [{"member": "2 atoms", "note": "Its flat form's atoms differ in height by 0.9 Å, so that form isn't a level layer. A reacted structure lies 2.2 eV lower in r²SCAN+rVV10. Its own record lists doubts.", "r²SCAN+rVV10": 0.97, "PBEsol": 0.65, "rev-vdW-DF2": 0.88, "HSE06+D3(BJ)": 0.73}, {"member": "3 atoms", "note": "Its own record lists doubts.", "r²SCAN+rVV10": 2.53, "PBEsol": 2.59, "rev-vdW-DF2": 2.56}, {"member": "4 atoms", "note": "Its own record lists doubts.", "r²SCAN+rVV10": 2.35, "PBEsol": 2.33, "rev-vdW-DF2": 2.47}, {"member": "5 atoms", "note": "Its own record lists doubts.", "r²SCAN+rVV10": 3.09, "PBEsol": 2.53, "rev-vdW-DF2": 2.87}, {"member": "6 atoms", "note": "Its own record lists doubts.", "r²SCAN+rVV10": 2.69, "PBEsol": 2.49, "rev-vdW-DF2": 2.69}], "agreement": {"margin": 0.05, "all methods": {"on_each_member's_sign": {"agree": 5, "disagree": 0}, "on_each_pair's_order": {"agree": 7, "disagree": 2, "too_close_to_tell": 1}}, "PBEsol against r²SCAN+rVV10": {"on_each_member's_sign": {"agree": 5, "disagree": 0}, "on_each_pair's_order": {"agree": 7, "disagree": 2, "too_close_to_tell": 1}, "mean_difference": -0.208, "mean_absolute_difference_as_percent_of_the_mean_size": 10.0, "mean_absolute_difference_in_changes_between_members_as_percent_of_their_mean_size": 33.6}, "rev-vdW-DF2 against r²SCAN+rVV10": {"on_each_member's_sign": {"agree": 5, "disagree": 0}, "on_each_pair's_order": {"agree": 10, "disagree": 0}, "mean_difference": -0.032, "mean_absolute_difference_as_percent_of_the_mean_size": 4.0, "mean_absolute_difference_in_changes_between_members_as_percent_of_their_mean_size": 17.5}}}, {"quantity": "energy per atom over the bulk metal, in eV", "methods_and_checks": ["Slab DFT in our DFT code, on the lowest flat and heaped clusters that a search with learned potentials and DFT found. Each semilocal method relaxed those, and any hybrid's or VASP's values are single points. A positive binding is a gain. One that breaks or much stretches a bond of the slab counts as reacted, and is used only where no other was found, or where most clusters react. A cluster is heaped if an atom sits on top of others, or stands over 1.2 Å above one and clearly further from the slab, so an upright one counts. Any other is called flat, and can be tilted, puckered or even three-dimensional. Either may be a saddle. This method missed our own marks against measurements. In r²SCAN+rVV10, dimers' binding on metals had a median error of 47% (0.09 eV; always guessing the measured median gives 34%), too strong in 6 of 14, with the right sign in 10 of 11 changes over 0.1 eV. Lone atoms' binding, nearly all on metals, had a median error of 26% (0.53 eV; always guessing the measured median gives 15%), too strong in 21 of 26, with the right sign in 48 of 62 changes over 0.1 eV. Whether the flat cluster of six is the lower gave the observed wetting in 50 of 59 pairs, and wrongly said 'wets' in 9 and 'does not wet' in 0, while guessing that metals alone are wetted gets 50. No nitride, silica or passivated face was among these. The search can miss a form's lowest cluster, and the slab, its mesh or a sheet's cell can be too small. A search of twice the effort from another seed, on 25 random pairs whose surface mostly stays intact, ended over 0.1 eV lower for 8 of 129 structures and as much higher for 1 (by at most 1.2 eV, or 11% of that one's binding against free atoms). It found 6 forms that the first hadn't, and missed 3. With a denser mesh (and a metal one layer thicker) or a wider sheet, the binding per atom of 12 clusters of four against free atoms moved by at most 0.09 eV (2%). Heaped less flat moved by at most 0.11 eV (10% of its mean size), but for one case whose new search missed the lowest heap, by 2.0 eV."], "members": [{"member": "2 atoms", "note": "Its flat form's atoms differ in height by 0.9 Å, so that form isn't a level layer. A reacted structure lies 2.2 eV lower in r²SCAN+rVV10. Its own record lists doubts.", "r²SCAN+rVV10": 4.29, "PBEsol": 4.31, "rev-vdW-DF2": 4.18}, {"member": "3 atoms", "note": "Its own record lists doubts.", "r²SCAN+rVV10": 3.61, "PBEsol": 3.55, "rev-vdW-DF2": 3.48}, {"member": "4 atoms", "note": "Its own record lists doubts.", "r²SCAN+rVV10": 3.32, "PBEsol": 3.24, "rev-vdW-DF2": 3.15}, {"member": "5 atoms", "note": "Its own record lists doubts.", "r²SCAN+rVV10": 2.99, "PBEsol": 3.02, "rev-vdW-DF2": 2.87}, {"member": "6 atoms", "note": "Its own record lists doubts.", "r²SCAN+rVV10": 2.84, "PBEsol": 2.87, "rev-vdW-DF2": 2.71}], "agreement": {"margin": 0.04, "all methods": {"on_each_member's_sign": {"agree": 5, "disagree": 0}, "on_each_pair's_order": {"agree": 10, "disagree": 0}}, "PBEsol against r²SCAN+rVV10": {"on_each_member's_sign": {"agree": 5, "disagree": 0}, "on_each_pair's_order": {"agree": 10, "disagree": 0}, "mean_difference": -0.012, "mean_absolute_difference_as_percent_of_the_mean_size": 1.3, "mean_absolute_difference_in_changes_between_members_as_percent_of_their_mean_size": 8.8}, "rev-vdW-DF2 against r²SCAN+rVV10": {"on_each_member's_sign": {"agree": 5, "disagree": 0}, "on_each_pair's_order": {"agree": 10, "disagree": 0}, "mean_difference": -0.132, "mean_absolute_difference_as_percent_of_the_mean_size": 3.9, "mean_absolute_difference_in_changes_between_members_as_percent_of_their_mean_size": 3.7}}}]}